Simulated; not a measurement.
{"formula": "Ba3PtGe3", "space_group": "C2/m", "property": "Bader charges", "method": {"name": "r²SCAN, with Bader's analysis of the density", "program": "our DFT code", "known_error": "In our tests on over 100 crystals, our DFT code's and VASP's mean charges of an element differed by 0.01 e in the median, and by about 0.3 e at most, in perchlorates, where our DFT code's match a calculation with all the electrons."}, "notes": ["Sites are numbered by element in the order of the structure's list, and are given only where an element's atoms differ by 0.05 e or more.", "A Bader charge is not an oxidation state: in a salt it's usually smaller, and in an alloy it also counts how the atoms share the space.", "Our own script averages the atoms' charges, and gives any maximum of the density on a bond between two like atoms of a non-metal or metalloid to those atoms.", "Electrons between the atoms, as in an electride, count as an atom's unless the density has a maximum there.", "The values leave out spin–orbit coupling."], "caution": "The crystal's structure or ground state is in some doubt; see the notes after the results.", "values": {"mean_charges_e": {"Ba": 1.18, "Pt": -1.21, "Ge": -0.77}, "charges_of_unlike_sites_e": {"Ba1": 1.24, "Ba2": 1.14, "Ba3": 1.16, "Ge1": -0.18, "Ge2": -1.12, "Ge3": -1.02}, "mean_basin_volumes_Å3": {"Ba": 29.6, "Pt": 28.3, "Ge": 30.0}}, "structure": {"cell": {"a": 12.049, "b": 4.713, "c": 15.406, "beta": 108.58}, "sites": [["Ba", "4i", 0.0068, 0, 0.3846], ["Ba", "4i", 0.108, 0, 0.9211], ["Ba", "4i", 0.2379, 0, 0.2289], ["Pt", "4i", 0.2865, 0, 0.6142], ["Ge", "4i", 0.2974, 0, 0.4542], ["Ge", "4i", 0.4075, 0, 0.9254], ["Ge", "4i", 0.4553, 0, 0.7689]], "relaxed_in": "r²SCAN", "starting_structure": "a guess, made by putting other elements into a known structure and scaling its cell"}, "ground_state": {"method": "r²SCAN", "program": "our DFT code", "energy_above_hull_meV_per_atom": 113, "magnetic_order": "none"}, "notes_on_the_results": {"notes": ["The remaining notes are on the crystal's structure and ground state.", "The crystal's relaxation moved far from the starting structure."]}, "run_times": {"this_property": ["Our DFT code, r²SCAN single point with Bader charges (14 atoms, 288 k-points): 28 s on 16 vCPUs (AMD EPYC)."]}}